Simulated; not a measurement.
{"series": "Reactions with AlH(CH3)2 in the gas: exchange of ligands, by its Al–H, at a precursor's N(CH3)2", "what_changes": "the precursor, which may be a fragment of one or the product of its earlier exchanges, and may never have been made", "about": "These values are gathered from the members' own records, and the series may have further members that aren't given here. A pair of members is compared in the methods that have both. The methods disagree on it if two put it in opposite orders, each by more than any stated margin, and it's otherwise too close to tell if one is within that margin. Signs are counted likewise. A percentage is null where the mean size is within the margin. Agreement between methods doesn't show that they're right.", "quantities": [{"quantity": "the reaction's enthalpy at 298 K, in kJ/mol", "methods_and_checks": ["Single points in def2-TZVPD in PySCF, on ωB97X-D3(BJ) structures (or in a few cases ωB97X-V's) that the learned potential OrbMol-v2 proposed, with harmonic thermal terms. Each is one reaction of free molecules in the gas, which was listed by rule, and the pair may react faster in another way. Against measurements on small molecules, ωB97M-V missed three of our five marks. Its reaction enthalpies are off by 7 kJ/mol on average (8%) in 27 cases with no transition metal, which passed, and by 20 (24%) in 14 with one, which missed. Its 16 rates of abstraction are off threefold on average, which passed. Its 12 other rates are off twentyfold, and their changes between like cases by 106%, which missed. The worst are its only two of transition metals: Ti(NMe2)4 with NH3 is ten million times too slow, for no known reason, and Fe(CO)4 with H2, which changes spin, 20,000 times too fast. Its 20 activation energies are off by 7 kJ/mol (42%), which missed. In that order CCSD(T), which lacks that Ti case, is off by 6%, 16%, elevenfold, eightfold and 21%. Four more cases have no calculated rate. Nearly all the rates are of silanes and germanes, and none is of Mo, W, Ru, Rh or Ir, nor of an exchange between centres, a silylation, an addition to an oxo or a transfer of O."], "members": [{"member": "Hf(N(CH3)2)4 + AlH(CH3)2 → HfH(N(CH3)2)3 + Al(N(CH3)2)(CH3)2", "note": "Its own record has doubts.", "ωB97M-V": -4.2, "PW6B95-D3(BJ)": -3.0, "PBE0-D3(BJ)": -0.2, "r²SCAN-D4": -3.6}, {"member": "Mo((CH3)3CN)2(N(CH3)2)2 + AlH(CH3)2 → MoH((CH3)3CN)2(N(CH3)2) + Al(N(CH3)2)(CH3)2", "note": "Its own record has doubts.", "ωB97M-V": -47.9, "PW6B95-D3(BJ)": -39.9, "PBE0-D3(BJ)": -36.2, "r²SCAN-D4": -36.8}, {"member": "Mo(N(CH3)2)4 + AlH(CH3)2 → MoH(N(CH3)2)3 + Al(N(CH3)2)(CH3)2 (MoH(N(CH3)2)3 as a triplet)", "note": "Its own record has doubts.", "ωB97M-V": -17.8, "PW6B95-D3(BJ)": -11.0, "PBE0-D3(BJ)": -18.9, "r²SCAN-D4": -25.6}, {"member": "Nb((CH3)3CN)(N(CH3)2)3 + AlH(CH3)2 → NbH((CH3)3CN)(N(CH3)2)2 + Al(N(CH3)2)(CH3)2", "note": "Its own record has doubts.", "ωB97M-V": -12.0, "PW6B95-D3(BJ)": -6.2, "PBE0-D3(BJ)": -6.3, "r²SCAN-D4": -7.3}, {"member": "Nb(N(CH3)2)5 + AlH(CH3)2 → NbH(N(CH3)2)4 + Al(N(CH3)2)(CH3)2", "ωB97M-V": -37.4, "PW6B95-D3(BJ)": -30.0, "PBE0-D3(BJ)": -39.3, "r²SCAN-D4": -31.4}, {"member": "SiH3N(CH3)2 + AlH(CH3)2 → SiH4 + Al(N(CH3)2)(CH3)2", "note": "Its own record has doubts.", "ωB97M-V": -51.7, "PW6B95-D3(BJ)": -53.1, "PBE0-D3(BJ)": -51.9, "r²SCAN-D4": -56.7}, {"member": "Ta((CH3)3CN)(N(CH3)2)3 + AlH(CH3)2 → TaH((CH3)3CN)(N(CH3)2)2 + Al(N(CH3)2)(CH3)2", "note": "Its own record has doubts.", "ωB97M-V": -7.1, "PW6B95-D3(BJ)": -2.6, "PBE0-D3(BJ)": -3.6, "r²SCAN-D4": -5.3}, {"member": "Ta(N(CH3)2)5 + AlH(CH3)2 → TaH(N(CH3)2)4 + Al(N(CH3)2)(CH3)2", "note": "Its own record has doubts.", "ωB97M-V": -30.6, "PW6B95-D3(BJ)": -25.7, "PBE0-D3(BJ)": -32.8, "r²SCAN-D4": -31.4}, {"member": "Ti(N(CH3)2)4 + AlH(CH3)2 → TiH(N(CH3)2)3 + Al(N(CH3)2)(CH3)2", "ωB97M-V": -5.4, "PW6B95-D3(BJ)": -1.6, "PBE0-D3(BJ)": 3.2, "r²SCAN-D4": 2.5}], "agreement": {"margin": 4.0, "all methods": {"on_each_member's_sign": {"agree": 6, "disagree": 0, "too_close_to_tell": 3}, "on_each_pair's_order": {"agree": 27, "disagree": 0, "too_close_to_tell": 9}}, "PW6B95-D3(BJ) against ωB97M-V": {"on_each_member's_sign": {"agree": 6, "disagree": 0, "too_close_to_tell": 3}, "on_each_pair's_order": {"agree": 30, "disagree": 0, "too_close_to_tell": 6}, "mean_difference": 4.56, "mean_absolute_difference_as_percent_of_the_mean_size": 20.5, "mean_absolute_difference_in_changes_between_members_as_percent_of_their_mean_size": 16.0}, "PBE0-D3(BJ) against ωB97M-V": {"on_each_member's_sign": {"agree": 6, "disagree": 0, "too_close_to_tell": 3}, "on_each_pair's_order": {"agree": 29, "disagree": 0, "too_close_to_tell": 7}, "mean_difference": 3.12, "mean_absolute_difference_as_percent_of_the_mean_size": 18.2, "mean_absolute_difference_in_changes_between_members_as_percent_of_their_mean_size": 26.4}, "r²SCAN-D4 against ωB97M-V": {"on_each_member's_sign": {"agree": 7, "disagree": 0, "too_close_to_tell": 2}, "on_each_pair's_order": {"agree": 29, "disagree": 0, "too_close_to_tell": 7}, "mean_difference": 2.06, "mean_absolute_difference_as_percent_of_the_mean_size": 21.3, "mean_absolute_difference_in_changes_between_members_as_percent_of_their_mean_size": 33.3}}}, {"quantity": "the enthalpy of the fastest path's highest saddle over the free reactants at 298 K, in kJ/mol", "methods_and_checks": ["Single points in def2-TZVPD in PySCF, on ωB97X-D3(BJ) structures (or in a few cases ωB97X-V's) that the learned potential OrbMol-v2 proposed, with harmonic thermal terms. Each is one reaction of free molecules in the gas, which was listed by rule, and the pair may react faster in another way. Against measurements on small molecules, ωB97M-V missed three of our five marks. Its reaction enthalpies are off by 7 kJ/mol on average (8%) in 27 cases with no transition metal, which passed, and by 20 (24%) in 14 with one, which missed. Its 16 rates of abstraction are off threefold on average, which passed. Its 12 other rates are off twentyfold, and their changes between like cases by 106%, which missed. The worst are its only two of transition metals: Ti(NMe2)4 with NH3 is ten million times too slow, for no known reason, and Fe(CO)4 with H2, which changes spin, 20,000 times too fast. Its 20 activation energies are off by 7 kJ/mol (42%), which missed. In that order CCSD(T), which lacks that Ti case, is off by 6%, 16%, elevenfold, eightfold and 21%. Four more cases have no calculated rate. Nearly all the rates are of silanes and germanes, and none is of Mo, W, Ru, Rh or Ir, nor of an exchange between centres, a silylation, an addition to an oxo or a transfer of O."], "members": [{"member": "SiH3N(CH3)2 + AlH(CH3)2 → SiH4 + Al(N(CH3)2)(CH3)2", "note": "Its own record has doubts.", "ωB97M-V": -45.8, "PW6B95-D3(BJ)": -51.7, "PBE0-D3(BJ)": -55.4, "r²SCAN-D4": -56.4}, {"member": "Ta(N(CH3)2)5 + AlH(CH3)2 → TaH(N(CH3)2)4 + Al(N(CH3)2)(CH3)2", "note": "Its own record has doubts.", "ωB97M-V": -128.6, "PW6B95-D3(BJ)": -131.5, "PBE0-D3(BJ)": -126.8, "r²SCAN-D4": -118.0}], "agreement": {"margin": 4.0, "all methods": {"on_each_member's_sign": {"agree": 2, "disagree": 0}, "on_each_pair's_order": {"agree": 1, "disagree": 0}}, "PW6B95-D3(BJ) against ωB97M-V": {"on_each_member's_sign": {"agree": 2, "disagree": 0}, "on_each_pair's_order": {"agree": 1, "disagree": 0}, "mean_difference": -4.4, "mean_absolute_difference_as_percent_of_the_mean_size": 5.0, "mean_absolute_difference_in_changes_between_members_as_percent_of_their_mean_size": 3.6}, "PBE0-D3(BJ) against ωB97M-V": {"on_each_member's_sign": {"agree": 2, "disagree": 0}, "on_each_pair's_order": {"agree": 1, "disagree": 0}, "mean_difference": -3.9, "mean_absolute_difference_as_percent_of_the_mean_size": 6.5, "mean_absolute_difference_in_changes_between_members_as_percent_of_their_mean_size": 13.8}, "r²SCAN-D4 against ωB97M-V": {"on_each_member's_sign": {"agree": 2, "disagree": 0}, "on_each_pair's_order": {"agree": 1, "disagree": 0}, "mean_difference": 0.0, "mean_absolute_difference_as_percent_of_the_mean_size": 12.2, "mean_absolute_difference_in_changes_between_members_as_percent_of_their_mean_size": 25.6}}}]}